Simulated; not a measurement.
{"subject": "Diffusion of O as an interstitial along the coincidence interface of tetragonal MoSi2(110) with β-Si3N4(0001)", "series": ["Interstitials diffusing along the coincidence interface of tetragonal MoSi2(110) with β-Si3N4(0001), in which the moving element changes", "Diffusion of O as an interstitial along interfaces of MoSi2 (C11b), in which the liner or cap changes"], "method": "Plane-wave PAW r²SCAN, at a cutoff of 540 eV, with no spin–orbit coupling, zero-point energy, tunnelling or entropy. The periodic cell has 110 sites and one defect, 7.8 Å from its images. Its size is fixed, as are the atoms at its second interface, 13.6 Å away through the MoSi2 and 12.1 Å on the other side. The perfect crystal's cell has 81 sites, and meshes that are about as dense. The perfect crystal's lowest form was also relaxed in r²SCAN in a cell of 432 sites. That changes its lowest energy by -0.08 eV in r²SCAN, -0.08 eV in PBEsol and -0.08 eV in RPBE, and the segregation energies count from there. The perfect crystal's barriers are still the smaller cell's. A learned potential proposed the defect's forms and the hops between them, some of several atoms at once, from 4.5 Å into the MoSi2, where heights are negative, to 1.0 Å beyond the interface. The guest wasn't tried on the sites of the Si3N4 or inside that, where it may lie lower. An optimiser of ours then relaxed on r²SCAN's forces the forms that might be lowest, and the forms and saddles of the lowest routes, aiming at 0.03 eV/Å, on 6 k-points and with a Gaussian smearing of 0.25 eV. Those runs had no spin. Hops in which atoms pass from site to site in a ring round the cell, or that take an antisite about half its width from the rest of the defect, were left out. Each relaxed hop was traced from end to end, in steps that move no atom by more than about 1 Å, so a short one may have no points but its ends and its top. No frequencies were calculated. Each energy is a single point on 42 k-points, with a search for lower electronic states, extrapolated from a smearing of 0.15 eV. There the program solves a few k-points and interpolates to the rest, and the search's trials take a coarser mesh. The other methods are such single points on r²SCAN's deciding structures, on 42 k-points, scaled to their own volume of MoSi2: PBEsol (510 eV, lengths × 0.9978) and RPBE (510 eV, lengths × 1.0101). Lengths, charges and moments are r²SCAN's. A route is a chain of hops that carries O on without end, at least partly along the named direction, and its migration barrier is its highest point over that defect's lowest form. Each migration barrier counts from the lowest state in its own cell, so where the interface binds the mover it can have a higher one than the crystal and still carry more.", "known_errors": "In random cases without a gap, a second search, twice as hard and on another potential, changed the easiest direction's value by 0.03 eV on average (2% of the mean value), and by over 0.1 eV in 4 of 32, and the other direction's by 0.02 eV on average (1% of the mean value), and by over 0.1 eV in 3 of 32. In tests, mostly of metals' grain boundaries, a new search in a cell of about twice the area changed the easiest direction's value by 0.15 eV on average (8% of the mean value), and by over 0.1 eV in 7 of 12, and the other direction's by 0.13 eV on average (6% of the mean value), and by over 0.1 eV in 3 of 11. One ordered boundary or interface at 0 K isn't a real one, which is more disordered and has many routes. In MoSi2 and WSi2 a defect's energy can converge slowly with the cell's size. So a weak binding's sign may differ at a lower coverage. ", "lab_check": "This sort missed its lab check, of activation energies along wires' interfaces. Differences between liners or caps were off by 0.39 eV, or 128% of their measured size. Real liners and caps are often amorphous, and ours are crystals.", "clean_interface": {"method": "r²SCAN", "surface_cells_of_wire_and_partner": [3, 1], "angle_between_their_shortest_lattice_vectors_deg": 29.9, "wire_strain_percent": 0, "partner_principal_strains_percent": [3.1, 2.8], "wire_thickness_A": 13.6, "partner_thickness_A": 12.1, "wire_atoms_in_a_full_layer": 9, "wire_atoms_added_at_the_interface": 0, "wires_outer_layers": [{"atoms": 9, "spacing_from_the_partners_first_layer_A": 2.05}], "pairs_across_the_interface": {"Mo-N": {"shortest_A": 2.8}, "Mo-Si": {"shortest_A": 2.46, "within_3.18_A": {"pairs_per_nm2": 5.6, "mean_A": 2.51}}, "Si-N": {"shortest_A": 1.77, "within_2.18_A": {"pairs_per_nm2": 7.5, "mean_A": 1.89}}, "Si-Si": {"shortest_A": 2.51, "within_2.66_A": {"pairs_per_nm2": 7.5, "mean_A": 2.57}}}, "work_of_parting_one_layer_within_the_wire_J_m2": 3.57, "found_by": "learned potentials' searches over translations and the number of the wire's formula units, with the lowest forms relaxed in r²SCAN. The orientation and termination were chosen, and the interface was kept sharp."}, "doubts": ["Some of these results are doubtful; see the notes after them."], "in_the_perfect_crystal": [{"defect": "O as an interstitial", "searched": {"PET-MAD": {"starts": 34, "forms": 5, "paths": 188}, "r²SCAN": {"forms": 4, "paths": 18, "further_tops_looked_at": 24}}, "forms": [{"form": "A", "O": {"neighbours_A": {"Si": [1.79, 1.79], "Mo": [2.04, 2.04]}, "next_atom_beyond_those_A": 2.54, "Voronoi_volume_A3": 8.7, "Bader_charge_e": -1.67}, "over_the_lowest_form_eV": {"r²SCAN": 0.0}}, {"form": "B", "O": {"neighbours_A": {"Si": [1.6, 1.74], "Mo": [1.98]}, "next_atom_beyond_those_A": 2.5, "Voronoi_volume_A3": 9.4, "Bader_charge_e": -1.72}, "over_the_lowest_form_eV": {"r²SCAN": 0.14}}], "main_hops": [{"hop": 1, "between_forms": ["B", "B"], "atoms_that_move_A": [["O", 0.9]], "O_at_the_top": {"neighbours_A": {"Si": [1.62, 1.92, 1.95], "Mo": [1.99]}, "next_atom_beyond_those_A": 2.79, "Voronoi_volume_A3": 9.2, "Bader_charge_e": -1.74}, "top_over_its_two_ends_eV": {"r²SCAN": [0.05, 0.05]}, "top_over_the_lowest_form_eV": {"r²SCAN": 0.18}}, {"hop": 2, "between_forms": ["B", "A"], "atoms_that_move_A": [["O", 1.44]], "O_at_the_top": {"neighbours_A": {"Si": [1.83, 1.83, 1.88], "Mo": [2.02]}, "next_atom_beyond_those_A": 2.55, "Voronoi_volume_A3": 9.0, "Bader_charge_e": -1.74}, "top_over_its_two_ends_eV": {"r²SCAN": [0.72, 0.86]}, "top_over_the_lowest_form_eV": {"r²SCAN": 0.86}}], "lowest_route_in_any_direction": {"hops_in_a_repeat": 3, "repeat_A": 3.2, "highest_hop": 2, "migration_barrier_eV": {"r²SCAN": 0.86, "PBEsol": 0.87, "RPBE": 0.82}}}], "at_the_interface": [{"defect": "O as an interstitial", "searched": {"PET-MAD": {"starts": 213, "forms": 88, "paths": 542}, "r²SCAN": {"forms": 16, "paths": 10, "further_tops_looked_at": 28}}, "forms": [{"form": "A", "O": {"height_A": -0.64, "neighbours_A": {"Si": [1.7, 1.79]}, "next_atom_beyond_those_A": 2.3, "Voronoi_volume_A3": 12.4, "Bader_charge_e": -1.61}, "atoms_between_sites": ["O", "Si"], "host_atoms_well_off_their_sites": 1, "over_the_lowest_form_eV": {"r²SCAN": 0.0}}, {"form": "B", "O": {"height_A": -0.48, "neighbours_A": {"Si": [1.68, 1.73]}, "next_atom_beyond_those_A": 2.4, "Voronoi_volume_A3": 12.3, "Bader_charge_e": -1.64}, "over_the_lowest_form_eV": {"r²SCAN": 0.1}}, {"form": "C", "O": {"height_A": 0.28, "neighbours_A": {"Si": [1.61], "Mo": [1.84]}, "next_atom_beyond_those_A": 2.47, "Voronoi_volume_A3": 12.7, "Bader_charge_e": -1.4}, "atoms_between_sites": ["O", "Si", "Si"], "host_atoms_well_off_their_sites": 1, "over_the_lowest_form_eV": {"r²SCAN": 0.13}}, {"form": "D", "O": {"height_A": -0.18, "neighbours_A": {"Si": [1.67, 1.81], "Mo": [1.93]}, "next_atom_beyond_those_A": 2.41, "Voronoi_volume_A3": 11.2, "Bader_charge_e": -1.62}, "atoms_between_sites": ["O", "Si"], "host_atoms_well_off_their_sites": 1, "over_the_lowest_form_eV": {"r²SCAN": 0.22}}, {"form": "E", "O": {"height_A": -0.28, "neighbours_A": {"Si": [1.7, 1.76], "Mo": [2.05]}, "next_atom_beyond_those_A": 2.57, "Voronoi_volume_A3": 11.5, "Bader_charge_e": -1.64}, "over_the_lowest_form_eV": {"r²SCAN": 0.25}}, {"form": "F", "O": {"height_A": -1.04, "neighbours_A": {"Si": [1.69, 1.87]}, "next_atom_beyond_those_A": 2.23, "Voronoi_volume_A3": 10.3, "Bader_charge_e": -1.62}, "atoms_between_sites": ["O", "Si"], "over_the_lowest_form_eV": {"r²SCAN": 0.56}}, {"form": "G", "O": {"height_A": -0.36, "neighbours_A": {"Si": [1.72, 1.78], "Mo": [2.09]}, "next_atom_beyond_those_A": 2.54, "Voronoi_volume_A3": 11.9, "Bader_charge_e": -1.63}, "over_the_lowest_form_eV": {"r²SCAN": 0.71}}, {"form": "H", "O": {"height_A": -1.12, "neighbours_A": {"Si": [1.74, 1.77]}, "next_atom_beyond_those_A": 2.26, "Voronoi_volume_A3": 11.9, "Bader_charge_e": -1.62}, "over_the_lowest_form_eV": {"r²SCAN": 0.89}}], "main_hops": [{"hop": 1, "between_forms": ["G", "H"], "atoms_that_move_A": [["O", 1.14]], "O_at_the_top": {"height_A": -0.78, "neighbours_A": {"Si": [1.7, 1.73]}, "next_atom_beyond_those_A": 2.31, "Voronoi_volume_A3": 12.5, "Bader_charge_e": -1.65}, "top_over_its_two_ends_eV": {"r²SCAN": [0.27, 0.09]}, "top_over_the_lowest_form_eV": {"r²SCAN": 0.98}}, {"hop": 2, "between_forms": ["F", "H"], "atoms_that_move_A": [["O", 1.97], ["Si", 0.84]], "O_at_the_top": {"height_A": -1.36, "neighbours_A": {"Si": [1.66]}, "next_atom_beyond_those_A": 2.18, "Voronoi_volume_A3": 11.7, "Bader_charge_e": -1.41}, "top_over_its_two_ends_eV": {"r²SCAN": [0.82, 0.5]}, "top_over_the_lowest_form_eV": {"r²SCAN": 1.38}}, {"hop": 3, "between_forms": ["F", "D"], "atoms_that_move_A": [["O", 1.66]], "O_at_the_top": {"height_A": -0.61, "neighbours_A": {"Si": [1.77, 1.87, 1.92]}, "next_atom_beyond_those_A": 2.16, "Voronoi_volume_A3": 10.3, "Bader_charge_e": -1.72}, "top_over_its_two_ends_eV": {"r²SCAN": [0.83, 1.18]}, "top_over_the_lowest_form_eV": {"r²SCAN": 1.39}}, {"hop": 4, "between_forms": ["E", "C"], "atoms_that_move_A": [["O", 2.8], ["Si", 0.94], ["Si", 0.87]], "O_at_the_top": {"height_A": 0.02, "neighbours_A": {"Si": [1.67], "Mo": [1.97]}, "next_atom_beyond_those_A": 2.34, "Voronoi_volume_A3": 11.3, "Bader_charge_e": -1.45}, "top_over_its_two_ends_eV": {"r²SCAN": [1.2, 1.32]}, "top_over_the_lowest_form_eV": {"r²SCAN": 1.45}}], "lowest_route_along_[-111]": {"hops_in_a_repeat": 6, "repeat_A": {"[-111]": 6.76, "the normal to [-111]": 3.92}, "highest_hop": 4, "migration_barrier_eV": {"r²SCAN": 1.45, "PBEsol": 1.33, "RPBE": 1.27}}, "lowest_route_along_the_normal_to_[-111]": {"hops_in_a_repeat": 6, "repeat_A": {"[-111]": 6.76, "the normal to [-111]": 3.92}, "highest_hop": 4, "migration_barrier_eV": {"r²SCAN": 1.45, "PBEsol": 1.33, "RPBE": 1.27}}}], "result": {"in the perfect crystal": {"migration_barrier_eV": {"r²SCAN": 0.86, "PBEsol": 0.87, "RPBE": 0.82}}, "along [-111]": {"migration_barrier_eV": {"r²SCAN": 1.45, "PBEsol": 1.33, "RPBE": 1.27}}, "along the normal to [-111]": {"migration_barrier_eV": {"r²SCAN": 1.45, "PBEsol": 1.33, "RPBE": 1.27}}, "segregation_energy_eV_negative_if_bound": {"r²SCAN": -4.05, "PBEsol": -3.53, "RPBE": -3.55}, "easiest_top_over_the_lowest_state_in_the_perfect_crystal_eV": {"r²SCAN": -2.6, "PBEsol": -2.19, "RPBE": -2.27}, "easiest_direction_less_the_perfect_crystal_eV": {"r²SCAN": 0.59, "PBEsol": 0.46, "RPBE": 0.46}, "agreement": "The methods agree on the sign. In r²SCAN, PBEsol and RPBE the migration barrier is higher along the interface. They span 0.13 eV, or 22% of the largest.", "with_the_segregation_energy_counted": {"about": "That difference plus the segregation energy is the change in the activation energy of the flux that this defect carries, while it's dilute and in equilibrium with the perfect crystal. A strongly bound one soon fills its sites, and then gains less. Another defect may carry more.", "easiest_direction_less_the_perfect_crystal_eV": {"r²SCAN": -3.46, "PBEsol": -3.06, "RPBE": -3.09}, "agreement": "The methods agree on the sign. In r²SCAN, PBEsol and RPBE that flux has a lower activation energy along the interface. They span 0.40 eV, or 12% of the largest."}, "log10_rates": {"about": "The common logarithm of (kT/h) exp(−E/kT), per second, with that migration barrier as E. The prefactor is assumed, and entropies and correlation are left out, so it may be off by a few powers of ten. It's for a defect that is already there.", "at_100_C": {"easiest direction": {"r²SCAN": -6.7, "PBEsol": -5.1, "RPBE": -4.3, "spread": 2.4}, "perfect crystal": {"r²SCAN": 1.3, "PBEsol": 1.1, "RPBE": 1.8, "spread": 0.7}}, "at_400_C": {"easiest direction": {"r²SCAN": 2.3, "PBEsol": 3.2, "RPBE": 3.6, "spread": 1.3}, "perfect crystal": {"r²SCAN": 6.7, "PBEsol": 6.6, "RPBE": 7.0, "spread": 0.4}}}}, "structures": {"of": "O as an interstitial, at the interface, relaxed in r²SCAN", "cell_A": [[6.7653, 3.9183, 0.0], [-6.7868, 3.9183, 0.0], [-1.0811, -1.0037, 25.6823]], "interface_at_z_A": 12.84, "symbols": "Mo Si Si Mo Si Si Mo Si Si Si Si Si N N N N Si Si Si N N N N Mo Si Si Mo Si Si Mo Si Si Mo Si Si Mo Si Si Mo Si Si Mo Si Si Mo Si Si Mo Si Si Mo Si Si Mo Si Si Mo Si Si Mo Si Si Mo Si Si Mo Si Si Si Si Si N N N N Si Si Si N N N N Si Si Si N N N N Si Si Si N N N N Si Si Si N N N N Si Si Si N N N N O", "lowest_form_A": [[5.3, 3.44, 0.5], [0.76, 0.9, 0.51], [-2.58, 1.0, 25.52], [-3.77, 3.5, 0.37], [-1.41, 4.76, 0.24], [1.74, 1.27, 25.55], [0.75, 3.45, 0.59], [3.09, 4.74, 0.55], [0.94, 5.97, 0.06], [1.09, 5.27, 22.54], [1.5, 2.25, 22.48], [3.91, 4.12, 22.48], [2.17, 3.88, 22.61], [-4.62, 2.76, 22.4], [-0.24, 2.46, 22.42], [4.63, 2.5, 22.41], [-1.15, 2.48, 23.9], [-1.73, 5.63, 23.9], [-4.08, 3.58, 23.82], [-2.33, 3.89, 23.9], [-2.3, 1.15, 23.78], [0.05, 5.4, 23.95], [2.05, 1.28, 23.81], [-0.36, 5.39, 2.69], [-4.87, 2.79, 2.63], [-0.36, 0.16, 2.64], [-2.61, 1.49, 2.72], [-0.37, 2.77, 2.69], [-2.62, 4.08, 2.55], [1.91, 1.46, 2.71], [4.17, 2.76, 2.64], [1.91, 4.08, 2.69], [0.79, 3.42, 4.93], [3.06, 4.73, 4.9], [0.78, 6.02, 4.9], [5.31, 3.42, 4.92], [0.81, 0.8, 4.89], [-1.47, 2.11, 4.93], [-3.72, 3.42, 4.92], [-1.46, 4.73, 4.88], [3.06, 2.11, 4.91], [1.94, 1.44, 7.14], [4.2, 2.76, 7.16], [1.93, 4.05, 7.19], [-0.32, 5.37, 7.15], [-4.84, 2.74, 7.16], [-0.33, 0.13, 7.17], [-2.57, 1.43, 7.15], [-0.3, 2.76, 7.17], [-2.59, 4.06, 7.17], [-3.68, 3.4, 9.34], [-1.4, 4.7, 9.43], [3.09, 2.09, 9.42], [0.82, 3.39, 9.37], [3.04, 4.7, 9.44], [0.81, 5.97, 9.49], [5.33, 3.37, 9.4], [0.87, 0.76, 9.35], [-1.45, 2.11, 9.4], [-2.63, 1.41, 11.54], [-0.43, 2.8, 12.26], [-2.52, 4.0, 11.55], [1.96, 1.38, 11.53], [4.19, 2.61, 11.92], [1.98, 3.95, 11.85], [-0.31, 5.36, 11.71], [-4.38, 2.9, 12.47], [-0.4, 0.52, 11.4], [1.01, 5.16, 14.0], [1.55, 2.16, 13.89], [4.01, 4.26, 13.82], [2.2, 3.84, 13.87], [-4.72, 2.64, 14.11], [-0.18, 2.5, 13.98], [4.74, 2.59, 13.72], [-1.29, 2.51, 15.28], [-1.7, 5.53, 15.18], [-4.13, 3.65, 15.34], [-2.39, 3.89, 15.14], [-2.31, 1.07, 15.33], [0.02, 5.26, 15.4], [1.98, 1.35, 15.37], [1.09, 5.31, 16.78], [1.44, 2.26, 16.75], [3.92, 4.08, 16.72], [2.15, 3.89, 16.7], [-4.64, 2.83, 16.79], [-0.32, 2.46, 16.74], [-2.15, 6.38, 16.67], [-1.32, 2.46, 18.16], [-1.66, 5.51, 18.12], [-4.13, 3.7, 18.18], [-2.37, 3.89, 18.14], [-2.34, 1.0, 18.16], [0.1, 5.33, 18.21], [1.93, 1.4, 18.18], [1.1, 5.31, 19.64], [1.44, 2.27, 19.61], [3.92, 4.07, 19.6], [2.15, 3.89, 19.63], [-4.64, 2.84, 19.6], [-0.32, 2.44, 19.59], [4.65, 2.46, 19.57], [-1.3, 2.45, 21.03], [-1.65, 5.51, 21.02], [-4.12, 3.69, 21.02], [-2.36, 3.88, 21.07], [-2.34, 1.02, 21.02], [0.11, 5.31, 21.08], [1.96, 1.39, 21.03], [-6.06, 3.45, 12.2]], "top_of_the_easiest_route_A": [[5.3, 3.44, 0.5], [0.76, 0.9, 0.51], [-2.58, 1.0, 25.52], [-3.77, 3.5, 0.37], [-1.41, 4.76, 0.24], [1.74, 1.27, 25.55], [0.75, 3.45, 0.59], [3.09, 4.74, 0.55], [0.94, 5.97, 0.06], [1.09, 5.27, 22.54], [1.5, 2.25, 22.48], [3.91, 4.12, 22.48], [2.17, 3.88, 22.61], [-4.62, 2.76, 22.4], [-0.24, 2.46, 22.42], [4.63, 2.5, 22.41], [-1.15, 2.48, 23.9], [-1.73, 5.63, 23.9], [-4.08, 3.58, 23.82], [-2.33, 3.89, 23.9], [-2.3, 1.15, 23.78], [0.05, 5.4, 23.95], [2.05, 1.28, 23.81], [-0.38, 5.42, 2.69], [-4.88, 2.82, 2.63], [-0.38, 0.19, 2.64], [-2.63, 1.52, 2.72], [-0.39, 2.81, 2.69], [-2.64, 4.12, 2.56], [1.89, 1.5, 2.71], [4.15, 2.8, 2.65], [1.89, 4.12, 2.69], [0.76, 3.48, 4.94], [3.02, 4.79, 4.91], [0.74, 6.08, 4.9], [5.28, 3.48, 4.93], [0.77, 0.87, 4.89], [-1.5, 2.17, 4.94], [-3.75, 3.48, 4.92], [-1.5, 4.79, 4.88], [3.02, 2.17, 4.92], [1.9, 1.54, 7.14], [4.16, 2.84, 7.16], [1.88, 4.14, 7.2], [-0.38, 5.45, 7.16], [-4.89, 2.84, 7.15], [-0.37, 0.22, 7.18], [-2.62, 1.53, 7.16], [-0.36, 2.84, 7.19], [-2.63, 4.14, 7.18], [-3.77, 3.51, 9.34], [-1.47, 4.81, 9.46], [3.02, 2.2, 9.39], [0.76, 3.53, 9.38], [3.01, 4.83, 9.47], [0.77, 6.12, 9.47], [5.26, 3.5, 9.4], [0.76, 0.91, 9.38], [-1.51, 2.21, 9.5], [-2.7, 1.53, 11.65], [-0.56, 2.45, 12.52], [-2.69, 4.09, 11.52], [1.86, 1.53, 11.5], [4.11, 2.6, 11.95], [1.97, 4.0, 11.77], [-0.36, 5.6, 11.68], [-5.06, 3.13, 12.2], [-0.4, 0.29, 11.5], [1.06, 5.28, 13.89], [1.56, 2.11, 13.89], [3.96, 4.23, 13.87], [2.11, 3.87, 13.84], [-4.56, 2.7, 13.86], [-0.14, 2.1, 14.15], [4.67, 2.6, 13.76], [-1.26, 2.41, 15.37], [-1.67, 5.51, 15.18], [-4.02, 3.64, 15.27], [-2.29, 3.85, 15.19], [-2.38, 1.05, 15.37], [0.09, 5.34, 15.3], [2.11, 1.34, 15.36], [1.12, 5.3, 16.73], [1.48, 2.21, 16.74], [3.91, 4.04, 16.75], [2.15, 3.85, 16.7], [-4.6, 2.8, 16.71], [-0.28, 2.4, 16.8], [-2.12, 6.36, 16.68], [-1.3, 2.42, 18.19], [-1.64, 5.48, 18.12], [-4.1, 3.66, 18.15], [-2.34, 3.85, 18.14], [-2.34, 0.98, 18.18], [0.13, 5.32, 18.17], [1.96, 1.36, 18.18], [1.12, 5.29, 19.62], [1.46, 2.24, 19.61], [3.93, 4.05, 19.61], [2.16, 3.86, 19.63], [-4.62, 2.82, 19.58], [-0.3, 2.41, 19.61], [4.67, 2.43, 19.57], [-1.29, 2.44, 21.04], [-1.64, 5.5, 21.02], [-4.11, 3.67, 21.01], [-2.35, 3.87, 21.07], [-2.33, 1.01, 21.02], [0.12, 5.3, 21.06], [1.96, 1.38, 21.03], [-0.77, 4.08, 12.86]]}, "notes_on_the_results": {"doubts": ["For O as an interstitial, at the interface: its lowest form also has Si of the clean cell over 0.7 Å from any site, as when the guest pushes an atom aside or takes its place, or the other material flexes. Its routes don't pass that form, so its barriers assume equilibrium between the forms, and leaving it may take more."]}, "run_times": ["search for forms and paths on the learned potential PET-MAD, 2 runs (82 to 111 atoms): 64 to 4,999 s each on 16 vCPUs (AMD EPYC, Intel Xeon).", "r²SCAN relaxations of forms, paths and saddles in the DFT code, 68 runs (82 to 111 atoms): 63 to 4,019 s each on 8 vCPUs (AMD EPYC, AMD EPYC 9755, Intel Xeon).", "search for forms and paths on the learned potential PET-MAD, 43 runs (82 to 111 atoms): 1 to 1,237 s each on 8 vCPUs (AMD EPYC, AMD EPYC 9755, Intel Xeon).", "r²SCAN single point, with a search for lower electronic states, in the DFT code, 19 runs (81 to 111 atoms): 327 to 1,859 s each on 8 vCPUs (AMD EPYC, Intel Xeon).", "PBEsol stresses of the perfect crystal, for its lattice, in the DFT code (3 atoms): 20 s on 16 vCPUs (AMD EPYC).", "PBEsol single point, with a search for lower electronic states, in the DFT code, 8 runs (81 to 111 atoms): 200 to 995 s each on 8 vCPUs (AMD EPYC, Intel Xeon).", "RPBE stresses of the perfect crystal, for its lattice, in the DFT code (3 atoms): 19 s on 16 vCPUs (AMD EPYC).", "RPBE single point, with a search for lower electronic states, in the DFT code, 8 runs (81 to 111 atoms): 152 to 983 s each on 8 vCPUs (AMD EPYC, Intel Xeon).", "r²SCAN relaxations of forms, paths and saddles in the DFT code, 3 runs (82 atoms): 1,279 to 2,006 s each on 32 vCPUs (AMD EPYC 9755).", "r²SCAN relaxation (82 atoms): 105 s on 8 vCPUs (AMD EPYC).", "rev-vdW-DF2 stresses of the perfect crystal, for its lattice, in the DFT code (3 atoms): 36 s on 16 vCPUs (Intel Xeon).", "rev-vdW-DF2 single point, with a search for lower electronic states, in the DFT code, 2 runs (81 to 82 atoms): 183 to 313 s each on 8 vCPUs (AMD EPYC, Intel Xeon).", "r²SCAN relaxation (433 atoms): 20 s on one H100.", "r²SCAN single point, with a search for lower electronic states, in the DFT code, 2 runs (432 to 433 atoms): 61 to 83 s each on one H100.", "PBEsol single point, with a search for lower electronic states, in the DFT code, 2 runs (432 to 433 atoms): 28 to 42 s each on one H100.", "RPBE single point, with a search for lower electronic states, in the DFT code, 2 runs (432 to 433 atoms): 34 to 42 s each on one H100.", "rev-vdW-DF2 single point, with a search for lower electronic states, in the DFT code, 2 runs (432 to 433 atoms): 29 to 45 s each on one H100."]}